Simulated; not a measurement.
{"series": "The slip by 1/6[1 1 -2] on (1 1 1), in the glide set in zinc-blende AlAs, by free carriers", "what_changes": "the free carriers", "about": "These values are gathered from the members' own records, and the series may have further members that aren't given here. A pair of members is compared in the methods that have both. The methods disagree on it if two put it in opposite orders, each by more than any stated margin, and it's otherwise too close to tell if one is within that margin. Signs are counted likewise. A percentage is null where the mean size is within the margin. Agreement between methods doesn't show that they're right.", "quantities": [{"quantity": "the highest energy on the straight path, in mJ/m²", "methods_and_checks": [{"for": ["10×10²⁰ free electrons per cm³", "2×10²⁰ free electrons per cm³", "2×10²⁰ free holes per cm³", "10×10²⁰ free holes per cm³"], "about": "r²SCAN relaxed a member in the DFT code, with plane waves and PAW, and any other functional is a single point on that structure, scaled to its own volume but for HSE06 and TASK. The carriers have a uniform background of opposite charge in place of dopants, in the neutral crystal's lattice. The smearing weakens their binding, and a deep level can draw only on the carriers of this short cell. The energy of slip hasn't been checked against measurements. The effect of strain or of carriers hasn't been checked against measurements."}, {"for": ["none"], "about": "r²SCAN relaxed a member in the DFT code, with plane waves and PAW, and any other functional is a single point on that structure, scaled to its own volume but for HSE06 and TASK. The energy of slip hasn't been checked against measurements."}], "members": [{"member": "10×10²⁰ free electrons per cm³", "r2SCAN": 1321.0, "HSE06": 1335.0, "PBEsol": 1278.0, "LDA": 1319.0}, {"member": "2×10²⁰ free electrons per cm³", "r2SCAN": 1339.0, "HSE06": 1353.0, "PBEsol": 1294.0, "LDA": 1335.0}, {"member": "none", "r2SCAN": 1344.0, "HSE06": 1358.0, "PBEsol": 1297.0, "LDA": 1338.0}, {"member": "2×10²⁰ free holes per cm³", "r2SCAN": 1241.0, "HSE06": 1248.0, "PBEsol": 1199.0, "LDA": 1238.0}, {"member": "10×10²⁰ free holes per cm³", "r2SCAN": 1021.0, "HSE06": 987.0, "PBEsol": 988.0, "LDA": 1025.0}], "agreement": {"margin": 5.0, "all methods": {"on_each_member's_sign": {"agree": 5, "disagree": 0}, "on_each_pair's_order": {"agree": 9, "disagree": 0, "too_close_to_tell": 1}}, "HSE06 against r2SCAN": {"on_each_member's_sign": {"agree": 5, "disagree": 0}, "on_each_pair's_order": {"agree": 9, "disagree": 0, "too_close_to_tell": 1}, "mean_difference": 3.0, "mean_absolute_difference_as_percent_of_the_mean_size": 1.3, "mean_absolute_difference_in_changes_between_members_as_percent_of_their_mean_size": 13.8}, "PBEsol against r2SCAN": {"on_each_member's_sign": {"agree": 5, "disagree": 0}, "on_each_pair's_order": {"agree": 9, "disagree": 0, "too_close_to_tell": 1}, "mean_difference": -42.0, "mean_absolute_difference_as_percent_of_the_mean_size": 3.4, "mean_absolute_difference_in_changes_between_members_as_percent_of_their_mean_size": 4.2}, "LDA against r2SCAN": {"on_each_member's_sign": {"agree": 5, "disagree": 0}, "on_each_pair's_order": {"agree": 9, "disagree": 0, "too_close_to_tell": 1}, "mean_difference": -2.2, "mean_absolute_difference_as_percent_of_the_mean_size": 0.3, "mean_absolute_difference_in_changes_between_members_as_percent_of_their_mean_size": 3.0}}}]}